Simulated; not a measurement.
{"subject": "a clean grain boundary", "material": "TaN (WC type)", "boundary": "(21-33) twin boundary", "method": "Plane-wave PAW DFT in our DFT code, at 0 K, without vibrations or spin–orbit coupling. The cell is a periodic bicrystal of 76 atoms, with two equivalent boundaries about 14 Å apart. r²SCAN relaxed its atoms (to 0.01 eV/Å, from a shaken start in place of the program's test for saddles) and its third vector, with the other two held at r²SCAN's bulk lattice. The boundary's energy is the bicrystal's excess over the perfect crystal, on the same k-points in the plane. The work of separation is the energy to part one boundary into two faces in the same repeat, so it has no plastic work and no larger reconstruction. The faces are as the cut leaves them, and may keep part of the boundary. r²SCAN relaxed the faces on a coarser mesh, and their energy is on the bicrystal's. The values in PBEsol and RPBE are single points on r²SCAN's structures, scaled evenly to each method's own bulk volume. The bicrystal's mesh has 104 k-points, a Gaussian smearing of 0.15 eV is extrapolated to none, and the smooth cutoff's middle is 510 eV in r²SCAN, 480 eV in PBEsol and 480 eV in RPBE. The search for lower electronic states was on for these energies.", "search": "Potentials only proposed the structures. 4,117 trials, many with annealing, varied the grains' slide and the boundary's number of atoms, in repeats of up to 2 coincidence cells, at the crystal's own composition. Most ran on the learned potential NEP89, and the learned potential PET-MAD ranked the best. The first two searches, which were independent, did not end on the same energy. r²SCAN relaxed 4 candidates, and this is the lowest that ended soundly, or the simplest within 0.003 J/m² plus 0.7% of it. The cut is the weakest that the potential found among 49 flat and wavy ones, with the two weakest compared in r²SCAN.", "lab_check": "Our energies of conducting compounds' boundaries have no lab check, as we found no usable measurement.", "our_tests": "These are of samples from all our crystals. Of 62 boundaries searched again, about three times as long and from other seeds, 4 fell by 3 to 5% in energy and no other by over 1%. In 30, grains 1.7 times as thick changed the energy by 1.3% on average (at most 6.5%), and the excess volume by 0.03 Å (10% of its mean). Relaxing 13 again, with no symmetry and the program's own tolerances and test for saddles, left 12 within 0.5%, while one grain of the other transformed. On six, VASP's r²SCAN was within 3% of our DFT code's in the work of separation, and in the energy within 4%, or 0.003 J/m² for a twin of 0.02.", "doubts": ["Its work of separation is an upper bound, as a larger repeat or a further search may find a weaker cut.", "Some of these results are doubtful; see the notes after them."], "geometry": {"relation": "The upper grain is the lower one turned by 180° about the boundary's normal.", "disorientation_deg": 96, "lower_grain's_directions": {"x": "[11-2-3]"}, "r²SCAN_lattice_constants_A": [2.937, 2.937, 2.885], "in_series": ["twins by 180° about the boundary's normal"]}, "boundary_energy_J_m2": {"r²SCAN": 3.17, "PBEsol": 3.261, "RPBE": 2.679}, "r²SCAN_plain_faces": {"about": "r²SCAN relaxed the perfect crystal's slab, 14 Å thick or more and in its smallest repeat, at the flat cut on this plane that the potential found weakest. Where the grains' planes differ, it's the mean of their two slabs. The work to those faces is the work of that cleaving less the boundary's energy.", "work_of_cleaving_the_perfect_crystal_J_m2": 6.72, "work_of_separation_to_those_faces_J_m2": 3.55}, "r²SCAN_form": {"about": "A bond joins unlike atoms within 2.78 Å, so any between like atoms go uncounted. An atom is disturbed if its nearest shells, of twelve or more atoms, lie, as a root mean square, over a tenth of the shortest bond from their places in either grain. A hole's radius is the distance from its middle to the nearest nucleus. Counts are for one boundary.", "excess_volume_A3_per_A2": 0.73, "repeat_in_coincidence_cells": 1, "repeat's_area_A2": 31.7, "the_boundary's_plane_is": "no mirror or glide plane", "disturbed_atoms_per_nm2": 44.2, "net_bonds_missing_per_nm2": 22.1, "bonds_cut_in_separation_per_nm2": 18.9, "shortest_distances_A": {"bicrystal": {"N–N": 2.76, "N–Ta": 1.99, "Ta–Ta": 2.65}, "bulk": {"N–N": 2.88, "N–Ta": 2.23, "Ta–Ta": 2.88}}, "roomiest_hole's_radius_A": {"bicrystal": 2.14, "bulk": 1.84}}, "r²SCAN_sites": {"about": "The 12 most disturbed of the boundary's unlike sites, and then the bulk's.", "columns": ["element", "height_over_the_boundary_A", "in_each_repeat", "bonds", "shortest_bond_A", "mean_bond_A", "voronoi_volume_A3", "bader_charge_e", "moment_muB"], "rows": [["Ta", 0.14, 1, 4, 2.11, 2.23, 14.4, 1.3, -0.01], ["N", -0.29, 1, 4, 1.99, 2.12, 13.4, -1.62, 0.01], ["Ta", 0.87, 1, 5, 1.99, 2.21, 13.4, 1.76, 0.02], ["N", 1.2, 1, 5, 2.09, 2.18, 11.6, -1.65, 0.0], ["N", -1.2, 1, 5, 2.13, 2.18, 12.4, -1.64, 0.0], ["Ta", -1.28, 1, 5, 1.99, 2.17, 11.5, 1.57, -0.01], ["Ta", 1.51, 1, 5, 2.2, 2.26, 13.1, 1.61, 0.01], ["N", -1.74, 1, 5, 2.12, 2.21, 12.5, -1.64, 0.03], ["N", 2.36, 1, 6, 2.22, 2.27, 11.5, -1.68, 0.0], ["Ta", -2.39, 1, 6, 2.17, 2.26, 11.5, 1.87, 0.12], ["Ta", -1.81, 1, 5, 2.12, 2.2, 12.5, 1.52, 0.09], ["N", 1.78, 1, 5, 2.15, 2.22, 12.6, -1.62, 0.0], ["Ta", "bulk", null, 6, 2.23, 2.23, 10.8, 1.66, 0.0], ["N", "bulk", null, 6, 2.23, 2.23, 10.8, -1.66, 0.0]]}, "r²SCAN_other_forms": [{"repeat_in_coincidence_cells": 1, "boundary_energy_J_m2": 3.223, "excess_volume_A3_per_A2": 0.6}, {"repeat_in_coincidence_cells": 1, "boundary_energy_J_m2": 3.302, "excess_volume_A3_per_A2": 0.63}], "r²SCAN_structure": {"about": "The relaxed bicrystal, in Cartesian Å. One boundary lies at z = 13.64, and the other at about 0.", "cell": [[4.116, 0.0, 0.0], [1.047, 7.698, 0.0], [0.0, 0.0, 27.284]], "atoms": ["Ta 1.15 0.26 0.14", "Ta 2.89 2.88 0.87", "N 0.72 2.04 1.20", "Ta 3.91 5.51 1.51", "N 1.80 4.65 1.78", "Ta 3.82 0.48 2.35", "N 2.82 7.35 2.36", "Ta 0.81 3.14 2.97", "N 2.83 2.31 3.09", "Ta 1.86 5.79 3.61", "N 3.91 4.96 3.75", "Ta 1.84 0.75 4.33", "N 4.95 7.60 4.45", "Ta 2.90 3.41 5.01", "N 0.84 2.57 5.13", "Ta 3.95 6.06 5.68", "N 1.89 5.23 5.79", "Ta 3.94 1.03 6.36", "N 1.89 0.18 6.48", "Ta 0.88 3.69 7.05", "N 2.94 2.85 7.16", "Ta 1.93 6.34 7.73", "N 3.99 5.50 7.84", "Ta 1.93 1.30 8.39", "N 3.99 0.45 8.50", "Ta 2.98 3.96 9.11", "N 0.92 3.14 9.20", "Ta 4.04 6.61 9.78", "N 1.98 5.76 9.92", "Ta 4.03 1.59 10.40", "N 1.97 0.73 10.50", "N 3.06 3.37 11.14", "Ta 0.93 4.25 11.25", "Ta 2.05 6.90 11.83", "N 4.18 6.16 11.91", "Ta 2.01 1.88 12.36", "N 4.08 0.99 12.44", "N 1.37 3.48 13.35", "Ta 4.02 7.44 13.79", "Ta 2.27 4.82 14.51", "N 4.44 5.66 14.84", "Ta 1.25 2.19 15.15", "N 3.36 3.05 15.42", "Ta 1.34 7.21 15.99", "N 2.35 0.35 16.00", "Ta 4.36 4.56 16.61", "N 2.33 5.39 16.73", "Ta 3.31 1.91 17.25", "N 1.26 2.74 17.39", "Ta 3.33 6.95 17.97", "N 0.22 0.10 18.09", "Ta 2.26 4.29 18.65", "N 4.33 5.13 18.77", "Ta 1.22 1.64 19.32", "N 3.27 2.47 19.43", "Ta 1.22 6.67 20.01", "N 3.28 7.52 20.12", "Ta 4.29 4.01 20.69", "N 2.22 4.85 20.80", "Ta 3.24 1.36 21.37", "N 1.17 2.20 21.48", "Ta 3.24 6.40 22.03", "N 1.18 7.25 22.14", "Ta 2.19 3.74 22.75", "N 4.24 4.56 22.84", "Ta 1.12 1.09 23.42", "N 3.19 1.94 23.56", "Ta 1.14 6.11 24.04", "N 3.19 6.97 24.14", "N 2.10 4.33 24.78", "Ta 4.23 3.45 24.89", "Ta 3.11 0.79 25.47", "N 0.98 1.54 25.55", "Ta 3.15 5.82 26.00", "N 1.08 6.70 26.08", "N 3.79 4.22 26.99"]}, "notes_on_the_results": {"doubts": ["Few or none of the search's random starts led straight to this form, so a lower one may well exist.", "In r²SCAN the bicrystal is spin-polarised.", "In r²SCAN, PBEsol and RPBE the cleaved cell is spin-polarised."]}, "run_times": ["search for the boundary's low forms, on the learned potential NEP89 (in LAMMPS) and the learned potential PET-MAD, 4 runs: 751 to 1,024 s each on 16 vCPUs (AMD EPYC, Intel Xeon).", "r²SCAN relaxation of the bulk, in our DFT code (2 atoms): 33 s on 16 vCPUs (AMD EPYC).", "r²SCAN relaxation of one form of the boundary, with single points of it and of the perfect crystal, in our DFT code, 3 runs (76 to 80 atoms): 1,156 to 2,050 s each on 16 vCPUs (Intel Xeon).", "r²SCAN relaxation of one form of the boundary, with single points of it and of the perfect crystal, in our DFT code (140 atoms): 1,117 s on 32 vCPUs (AMD EPYC).", "r²SCAN single points of the bicrystal and the perfect crystal, in our DFT code (76 atoms): 3,145 s on 16 vCPUs (Intel Xeon).", "search for the weakest cut, on the learned potential PET-MAD (76 atoms): 101 s on 16 vCPUs (AMD EPYC).", "r²SCAN relaxation and single point of the cleaved cell, in our DFT code, in which at least one calculation stopped for want of memory, 2 runs (76 atoms): 1,260 to 1,871 s each on 16 vCPUs (AMD EPYC 9755, Intel Xeon).", "r²SCAN relaxation and single point of the cleaved cell, in our DFT code, 2 runs (76 atoms): 8,675 to 10,222 s each on 32 vCPUs (AMD EPYC 9755, Intel Xeon).", "PBEsol relaxation of the bulk, in our DFT code (2 atoms): 27 s on 16 vCPUs (AMD EPYC).", "PBEsol single points of the bicrystal and the perfect crystal, in our DFT code (40 atoms): 1,235 s on 16 vCPUs (Intel Xeon).", "PBEsol single point of the cleaved cell, in our DFT code, in which at least one calculation stopped for want of memory (76 atoms): 701 s on 16 vCPUs (Intel Xeon).", "PBEsol single point of the cleaved cell, in our DFT code (76 atoms): 1,003 s on 32 vCPUs (Intel Xeon).", "RPBE relaxation of the bulk, in our DFT code (2 atoms): 26 s on 16 vCPUs (AMD EPYC).", "RPBE single points of the bicrystal and the perfect crystal, in our DFT code (40 atoms): 698 s on 16 vCPUs (AMD EPYC).", "RPBE single point of the cleaved cell, in our DFT code, in which at least one calculation stopped for want of memory (76 atoms): 1,132 s on 16 vCPUs (Intel Xeon).", "RPBE single point of the cleaved cell, in our DFT code (76 atoms): 2,969 s on 32 vCPUs (Intel Xeon).", "r²SCAN single points of the bicrystal and the perfect crystal, in our DFT code, 2 runs (76 to 80 atoms): 55 to 89 s each on one H100.", "search for the perfect crystal's weakest flat cut, on the learned potential PET-MAD (42 atoms): 27 s on 8 vCPUs (AMD EPYC).", "r²SCAN relaxation and single point of the cleaved cell, in our DFT code (42 atoms): 4,403 s on 16 vCPUs (Intel Xeon)."]}